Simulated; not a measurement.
{"reaction": "Ga(C2H5)3 + In(CH3)3 → Ga(C2H5)2(CH3) + In(C2H5)(CH3)2", "what": "Exchange of ligands in the gas: C2H5 on Ga changes places with CH3 on the In of In(CH3)3.", "about": "One reaction of two uncharged molecules in the gas. The first is a precursor for atomic layer or chemical vapour deposition, a fragment of one or the product of its earlier exchanges, and the other a co-reactant, etchant, by-product or radical that it may meet. Such reactions run where doses overlap, and are only analogues of those on a surface. The reaction was listed by rule, so the same pair may react faster in another way, and its molecules may never have been made. Each is taken as a monomer, though some, such as BH3 and many of Al's, dimerise. Formulas show which atoms are joined, and no multiple bonds.", "method": {"program": "PySCF 2.15.1, in Gaussian basis sets with density fitting. Elements beyond Kr have scalar-relativistic core potentials, and lighter ones no relativity.", "search": "The learned potential OrbMol-v2 searched each molecule's shapes, conformers and spins. It sought the path from random guesses with the bonds half made, and by drawing the free molecules together, and followed each saddle down on both sides. Isomers of one complex are taken to interconvert freely.", "structures": "The lowest few forms of each molecule and the lowest path's saddles were relaxed in ωB97X-D3(BJ), in def2-TZVP with def2-SVP on C and H. So were that path's intermediates, and the reactants' complex and the deepest one where the potential binds them by over 34 kJ/mol, in one whole spin. That functional also gave the harmonic vibrations (by finite differences), the dipoles, the Mayer bond orders and the Hirshfeld charges, whose free atoms are spherical, spin-restricted Hartree–Fock ones.", "energies": "Single points on those structures in def2-TZVPD, with no counterpoise correction. ωB97M-V is the main method, and each molecule has the spin that is lowest in it. Open shells are unrestricted, and so is a singlet saddle, pair's complex or molecule with a partly filled d shell, where ωB97X-D3(BJ) finds that lower. Those states were tested for stability only in that functional, from which the others start. The d⁰ molecules of Cr, Ru and Os were tested too, unless a doubt says otherwise, but are taken as open shells only where all four functionals prefer that by 8 kJ/mol or more, since exact exchange favours it. Other singlet molecules are restricted and untested. r²SCAN has no exact exchange, and usually puts barriers too low. Spin–orbit coupling is left out, but for the levels of free O, OH and halogen atoms, which are from separate first-order PBE0 runs in our DFT code.", "CCSD(T)": "On restricted Hartree–Fock orbitals with a frozen core, in def2-TZVPP, plus MP2's change on going to def2-QZVPP. It isn't extrapolated to a complete basis. Transition metals' outer s and p shells, and the d shells of Ga to Br and In to I, are correlated in these valence bases with no counterpoise correction, which overbinds their saddles and complexes (by up to 26 kJ/mol, or 39%, in a few tests in MP2).", "thermal_terms": "Ideal gases at 1 bar, of rigid rotors with unscaled harmonic vibrations, each in one conformer. The entropy of modes under about 100 cm⁻¹ is damped by Grimme's formula. All the methods share these terms."}, "known_errors": ["Against measurements on small molecules, ωB97M-V missed three of our five marks. Its reaction enthalpies are off by 7 kJ/mol on average (8%) in 27 cases with no transition metal, which passed, and by 20 (24%) in 14 with one, which missed. Its 16 rates of abstraction are off threefold on average, which passed. Its 12 other rates are off twentyfold, and their changes between like cases by 106%, which missed. The worst are its only two of transition metals: Ti(NMe2)4 with NH3 is ten million times too slow, for no known reason, and Fe(CO)4 with H2, which changes spin, 20,000 times too fast. Its 20 activation energies are off by 7 kJ/mol (42%), which missed. In that order CCSD(T), which lacks that Ti case, is off by 6%, 16%, elevenfold, eightfold and 21%. Four more cases have no calculated rate. Nearly all the rates are of silanes and germanes, and none is of Mo, W, Ru, Rh or Ir, nor of an exchange between centres, a silylation, an addition to an oxo or a transfer of O.", "In 47 random cases with a rate, most of them small, a separate search from other random starts gave one over ten times higher in 1 (2%), by 300,000 times, and over ten times lower in 2.", "DFT refines only the potential's lowest saddle for a stage, unless that fails. "], "molecules": {"Ga(C2H5)3": {"spin": "singlet", "reacting_bonds": ["Ga–C 1.98 Å, order 1.01"], "charges_e": ["Ga +0.50"], "dipole_D": 0.0, "symmetry_number": 3}, "In(CH3)3": {"spin": "singlet", "reacting_bonds": ["In–C 2.15 Å, order 1.03"], "charges_e": ["In +0.60"], "dipole_D": 0.01, "symmetry_number": 6}, "Ga(C2H5)2(CH3)": {"spin": "singlet", "reacting_bonds": ["Ga–C 1.97 Å, order 1.05"], "charges_e": ["Ga +0.51"], "dipole_D": 0.09, "symmetry_number": 1}, "In(C2H5)(CH3)2": {"spin": "singlet", "reacting_bonds": ["In–C 2.16 Å, order 0.97"], "charges_e": ["In +0.59"], "dipole_D": 0.13, "symmetry_number": 1}}, "reaction_enthalpy_at_298_K_kJ_mol": {"ωB97M-V": 1.0, "PW6B95-D3(BJ)": 0.5, "PBE0-D3(BJ)": 0.7, "r²SCAN-D4": 0.6, "CCSD(T)": 0.8, "range": "0.5 kJ/mol, of values near zero", "signs": "too near zero to tell"}, "of_which_zero_point_kJ_mol": 0.5, "reaction_entropy_at_298_K_J_mol_K": 13.1, "ωB97M-V_reaction_free_energy_at_1_bar_kJ_mol": {"100 °C": -4.0, "200 °C": -5.4, "300 °C": -6.8, "400 °C": -8.2}, "paths": [{"whole_spin": "singlet", "tries": 208, "path": "The lowest found, which DFT didn't confirm whole, so it has no rate. A lower one may exist.", "stages": [{"no_saddle_in_DFT": "The potential has one between the reactants' complex and the products' complex. DFT converged one from it, but its descents didn't reach those minima.", "electronic_energy_of_the_potentials_saddle_over_the_free_reactants_kJ_mol": {"ωB97M-V": -44.2, "PW6B95-D3(BJ)": -46.4, "PBE0-D3(BJ)": -43.4, "r²SCAN-D4": -49.7, "range": "6.3 kJ/mol, 14% of their mean size", "signs": "agree"}}], "lowest_complexes_found": [{"what": "an intermediate with both the old and the new bonds, off the path that was found", "enthalpy_over_the_free_reactants_at_298_K_kJ_mol": {"ωB97M-V": -31.3, "PW6B95-D3(BJ)": -31.1, "PBE0-D3(BJ)": -30.1, "r²SCAN-D4": -36.9, "range": "6.8 kJ/mol, 21% of their mean size", "signs": "agree"}, "entropy_at_298_K_J_mol_K": -208.7, "parting": ["Ga–C 2.13 Å, order 0.65", "In–C 2.32 Å, order 0.57"], "forming": ["Ga–C 2.26 Å, order 0.52", "In–C 2.49 Å, order 0.38"], "other_bonds_between_the_two": ["Ga–In 2.71 Å, order 0.18"], "charge_on_the_first_reactants_atoms_e": -0.06}]}], "run_times": ["search over shapes, conformers and spins, with the learned potential OrbMol-v2, 4 runs (13 to 22 atoms): 17 to 60 s each on 4 vCPUs (AMD EPYC, Intel Xeon).", "ωB97X-D3(BJ) relaxations and vibrations, and single points in four functionals, in PySCF, 3 runs (16 to 22 atoms): 378 to 920 s each on 8 vCPUs (AMD EPYC).", "ωB97X-D3(BJ) relaxations and vibrations, and single points in four functionals, in PySCF (13 atoms): 356 s on 4 vCPUs (AMD EPYC).", "search for a reaction's path, with the learned potential OrbMol-v2, 2 runs (35 atoms): 2,080 to 2,186 s each on 16 vCPUs (AMD EPYC).", "ωB97X-D3(BJ) saddle search and vibrations, and single points in four functionals, in PySCF (35 atoms): 22,739 s on 16 vCPUs (AMD EPYC).", "ωB97X-D3(BJ) relaxation of a complex, its vibrations, and single points in four functionals, in PySCF (35 atoms): 5,900 s on 16 vCPUs (AMD EPYC).", "CCSD(T) in a triple-zeta basis, and MP2 in that and a quadruple-zeta one, in PySCF (22 atoms): 4,328 s on 32 vCPUs (AMD EPYC).", "CCSD(T) in a triple-zeta basis, and MP2 in that and a quadruple-zeta one, in PySCF (13 atoms): 517 s on 8 vCPUs (AMD EPYC).", "CCSD(T) in a triple-zeta basis, and MP2 in that and a quadruple-zeta one, in PySCF, 2 runs (16 to 19 atoms): 995 to 3,133 s each on 16 vCPUs (AMD EPYC)."]}